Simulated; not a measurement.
{"title": "Ordered monolayers of R–COOH (R = 1H,1H,2H,2H-perfluorodecyl) on bare Pd(111)", "method": "Plane-wave PAW DFT in VASP 6.6.1, at 0 K with no vibrations. rev-vdW-DF2 relaxed the structures, and r²SCAN+rVV10, optB88-vdW and BEEF-vdW are single points on those. The three vdW-DFs use VASP's recommended PAW datasets at 500 eV, and r²SCAN+rVV10 harder ones at 600 eV. The single points have real-space projectors, a dipole correction and on a metal a finer mesh of k-points than the relaxations. Smearing is Gaussian, of 0.15 eV on a metal and otherwise 0.03, and energies are extrapolated to none. At each density, rigid molecules with extended chains were packed from random starts, the learned potential PET-MAD-S with D3 relaxed and varied the best of those, and DFT relaxed the lowest few. The free molecule is the lowest of up to four conformers, with its chain extended.", "known_errors": "This kind of calculation missed our marks against measured monolayers, each of which was compared at its measured density, or else at the one with the lowest energy per molecule. For 33 layers the change of work function was off by 0.5 to 0.6 eV (69 to 87%, by the functional), mostly too negative, which is about as poor as guessing one value. Only 8 of those were measured from a clean face, and there rev-vdW-DF2 was off by 0.4 eV (56%). The tilts of 22 were off by 23° (109%), mostly too large. The thicknesses of 13 were off by 18%, and the densities of 18 by 19%, both mostly too small. The energies are unchecked. A second, harder search of 55 random layers found a packing over 0.1 eV lower for 3 of them, by up to 0.3 eV (16%). It moved their changes of work function, which depend strongly on the packing, by about 0.14 eV (12%) on average, and by up to 1.6 eV. Finer k-points moved 16 layers' energies by at most 0.02 eV (0.3% on average). The layer is a perfect crystal with at most three molecules in its cell, on a flat face. So small a cell can space the heads unevenly, which overstates a layer's crowding. A real layer has disordered chains, domains and pinholes, and may rebuild the face, as thiolates do on Cu, Ag and Au by binding adatoms. The search started from the stated form of the head, with acidic protons free to move, so another form may be lower. No barrier to forming the layer, or to its falling apart, was calculated. The energies leave out the entropy that a gas loses on binding, and any solvent, so they don't by themselves say which density forms. ", "face": {"name": "bare Pd(111)", "made": "The slab was cut from the bulk crystal, with 4 atomic layers. The lowest 2 are held at the bulk's places. It keeps the lattice constants of r²SCAN+rVV10, and was relaxed again in each layer's own cell.", "caveat": "r²SCAN+rVV10 makes this slab magnetic, which is probably an artefact of the functional, and an adsorbate that quenches its moments pays for that. The values here are with no spin."}, "molecule": {"formula": "C₁₁H₅F₁₇O₂", "smiles": "OC(=O)CCC(F)(F)C(F)(F)C(F)(F)C(F)(F)C(F)(F)C(F)(F)C(F)(F)C(F)(F)F", "R": "1H,1H,2H,2H-perfluorodecyl"}, "equation": "R–COOH → RCOO* + ½ H₂", "notation": "* marks what is on the face, and a negative energy is downhill from the clean face and the gas. A tilt is from the face's normal, and the thickness runs from the clean face's highest atom to each molecule's highest, both other than H, and is averaged over the cell's molecules. The change of work function is that of the vacuum level over the face, against that under the slab.", "layers": [{"molecules_per_nm²": 3.81, "area_per_molecule_Å²": 26.2, "molecules_in_the_cell": 1, "k_points": "8×9", "energy_of_the_equation_per_molecule_eV": {"rev-vdW-DF2": -0.84, "r²SCAN+rVV10": -1.32, "optB88-vdW": -1.48, "BEEF-vdW": -0.63}, "energy_per_area_in_rev-vdW-DF2_eV_per_nm²": -3.2, "change_of_work_function_eV": {"rev-vdW-DF2": 0.8, "r²SCAN+rVV10": 0.9, "optB88-vdW": 0.85, "BEEF-vdW": 1.06}, "work_function_of_the_clean_slab_eV": {"rev-vdW-DF2": 5.6, "r²SCAN+rVV10": 5.33, "optB88-vdW": 5.58, "BEEF-vdW": 5.46}, "tilt_of_each_tail_degrees": [30], "thickness_Å": 15.3, "gauche_bonds_within_the_cell's_tails": 0, "each_molecule's_bonds_to_the_face_Å": ["O–Pd 2.10, O–Pd 2.10"], "packings_relaxed_with_the_potential": 72, "DFT's_other_packings_above_it_eV_per_molecule": [0.02, 0.05]}, {"molecules_per_nm²": 3.05, "area_per_molecule_Å²": 32.8, "molecules_in_the_cell": 1, "k_points": "6×9", "energy_of_the_equation_per_molecule_eV": {"rev-vdW-DF2": -0.92, "r²SCAN+rVV10": -1.34, "optB88-vdW": -1.51, "BEEF-vdW": -0.73}, "energy_per_area_in_rev-vdW-DF2_eV_per_nm²": -2.8, "change_of_work_function_eV": {"rev-vdW-DF2": 0.58, "r²SCAN+rVV10": 0.67, "optB88-vdW": 0.63, "BEEF-vdW": 0.78}, "work_function_of_the_clean_slab_eV": {"rev-vdW-DF2": 5.57, "r²SCAN+rVV10": 5.34, "optB88-vdW": 5.59, "BEEF-vdW": 5.48}, "tilt_of_each_tail_degrees": [46], "thickness_Å": 13.0, "gauche_bonds_within_the_cell's_tails": 0, "each_molecule's_bonds_to_the_face_Å": ["O–Pd 2.09, O–Pd 2.10"], "packings_relaxed_with_the_potential": 80, "DFT's_other_packings_above_it_eV_per_molecule": [0.05, 0.06]}, {"molecules_per_nm²": 2.54, "area_per_molecule_Å²": 39.3, "molecules_in_the_cell": 1, "k_points": "6×8", "energy_of_the_equation_per_molecule_eV": {"rev-vdW-DF2": -0.89, "r²SCAN+rVV10": -1.22, "optB88-vdW": -1.43, "BEEF-vdW": -0.64}, "energy_per_area_in_rev-vdW-DF2_eV_per_nm²": -2.3, "change_of_work_function_eV": {"rev-vdW-DF2": -0.45, "r²SCAN+rVV10": -0.38, "optB88-vdW": -0.41, "BEEF-vdW": -0.27}, "work_function_of_the_clean_slab_eV": {"rev-vdW-DF2": 5.57, "r²SCAN+rVV10": 5.34, "optB88-vdW": 5.58, "BEEF-vdW": 5.47}, "tilt_of_each_tail_degrees": [50], "thickness_Å": 11.6, "gauche_bonds_within_the_cell's_tails": 1, "each_molecule's_bonds_to_the_face_Å": ["O–Pd 2.10, O–Pd 2.11"], "packings_relaxed_with_the_potential": 80, "DFT's_other_packings_above_it_eV_per_molecule": [0.04, 0.06], "doubts": ["Some of these results are doubtful; see the notes after them."], "notes_on_the_results": {"doubts": ["A run with spin in rev-vdW-DF2, on the relaxations' k-points, kept 0.4 μB a cell, which the values leave out."]}}], "between_the_densities": {"molecules_per_nm²_with_the_lowest_energy_per_molecule": {"rev-vdW-DF2": 3.05, "r²SCAN+rVV10": 3.05, "optB88-vdW": 3.05, "BEEF-vdW": 3.05}, "one_density_is_within_0.05_eV_of_the_lowest_in_every_method": true, "energy_of_each_added_molecule_eV": {"from 2.54 to 3.05 per nm²": {"rev-vdW-DF2": -1.1, "r²SCAN+rVV10": -1.9, "optB88-vdW": -1.9, "BEEF-vdW": -1.2}, "from 3.05 to 3.81 per nm²": {"rev-vdW-DF2": -0.5, "r²SCAN+rVV10": -1.2, "optB88-vdW": -1.3, "BEEF-vdW": -0.2}}, "note": "An added molecule's energy is a small difference between two layers, which magnifies their errors several times."}, "structure_of_one_layer": {"molecules_per_nm²": 3.05, "cell_Å": [[-6.877, 2.382, 0.0], [-0.0, -4.765, 0.0], [0.0, 0.0, 42.0]], "atoms_Å": ["Pd -1.38 -0.79 1.00 held", "Pd 0.00 -1.59 3.25 held", "Pd -5.50 -0.02 5.47", "Pd -4.14 -0.82 7.73", "Pd -2.75 -3.18 1.00 held", "Pd -1.38 -3.97 3.25 held", "Pd -6.88 2.37 5.49", "Pd -5.50 1.56 7.74", "Pd -5.50 1.59 1.00 held", "Pd -4.13 0.79 3.25 held", "Pd -2.74 -0.00 5.50", "Pd -1.36 -0.82 7.81", "Pd 0.00 -3.18 1.00 held", "Pd -5.50 -1.59 3.25 held", "Pd -4.11 -2.41 5.50", "Pd -2.76 -3.20 7.82", "Pd -4.13 -0.79 1.00 held", "Pd -2.75 -1.59 3.25 held", "Pd -1.38 -2.37 5.55", "Pd -6.85 -0.82 7.74", "O -2.77 1.27 9.91", "C -2.18 0.28 10.46", "O -1.43 -0.58 9.89", "C -2.45 0.07 11.93", "C -3.90 -0.45 12.08", "C -4.16 -0.82 13.53", "F -3.85 0.25 14.34", "F -3.34 -1.86 13.90", "C -5.63 -1.25 13.83", "F -6.48 -0.31 13.30", "F -5.86 -2.43 13.17", "C -5.96 -1.42 15.36", "F -5.10 -2.34 15.87", "F -5.75 -0.22 15.97", "C -7.43 -1.88 15.69", "F -8.30 -0.96 15.18", "F -7.65 -3.08 15.09", "C -7.71 -2.01 17.24", "F -6.88 -2.96 17.76", "F -7.44 -0.81 17.82", "C -9.19 -2.39 17.61", "F -10.01 -1.35 17.29", "F -9.56 -3.48 16.88", "C -9.39 -2.73 19.13", "F -8.90 -3.97 19.38", "F -8.71 -1.84 19.91", "C -10.89 -2.71 19.59", "F -11.38 -1.46 19.63", "F -10.97 -3.24 20.83", "F -11.64 -3.45 18.75", "H -2.34 1.02 12.47", "H -1.73 -0.66 12.32", "H -4.05 -1.36 11.46", "H -4.62 0.32 11.76"]}, "run_times": ["rev-vdW-DF2 relaxation of a molecule in VASP, with the learned potential PET-MAD-S choosing the steps, 2 runs (35 atoms): 858 to 1,319 s each on 32 vCPUs (AMD EPYC).", "single points of a molecule in VASP, in rev-vdW-DF2, optB88-vdW, BEEF-vdW (35 atoms): 770 s on 32 vCPUs (Intel Xeon).", "single points of a molecule in VASP, in r²SCAN+rVV10 (35 atoms): 726 s on 32 vCPUs (AMD EPYC).", "rev-vdW-DF2 relaxation of a molecule in VASP, with the learned potential PET-MAD-S choosing the steps (2 atoms): 160 s on 8 vCPUs (AMD EPYC).", "single points of a molecule in VASP, in rev-vdW-DF2, optB88-vdW, BEEF-vdW (2 atoms): 206 s on 8 vCPUs (AMD EPYC).", "single points of a molecule in VASP, in r²SCAN+rVV10 (2 atoms): 183 s on 8 vCPUs (AMD EPYC).", "search over packings with the learned potential PET-MAD-S and D3, 3 runs (50 to 58 atoms): 319 to 540 s each on 16 vCPUs (AMD EPYC, Intel Xeon).", "rev-vdW-DF2 relaxation in VASP, with the learned potential PET-MAD-S choosing the steps, 11 runs (16 to 50 atoms): 375 to 4,473 s each on 16 vCPUs (AMD EPYC, Intel Xeon).", "single points in VASP, in rev-vdW-DF2, optB88-vdW, BEEF-vdW, 7 runs (16 to 50 atoms): 1,532 to 4,272 s each on 16 vCPUs (AMD EPYC, Intel Xeon).", "single points in VASP, in r²SCAN+rVV10, 6 runs (16 to 58 atoms): 3,205 to 6,940 s each on 32 vCPUs (AMD EPYC, Intel Xeon).", "single points in VASP, in rev-vdW-DF2, with spin (50 atoms): 1,315 s on 16 vCPUs (AMD EPYC).", "rev-vdW-DF2 relaxation in VASP, with the learned potential PET-MAD-S choosing the steps, 6 runs (54 to 58 atoms): 1,617 to 3,339 s each on 32 vCPUs (AMD EPYC, Intel Xeon).", "single points in VASP, in rev-vdW-DF2, optB88-vdW, BEEF-vdW, 3 runs (54 to 58 atoms): 2,844 to 3,805 s each on 32 vCPUs (AMD EPYC).", "single points in VASP, in rev-vdW-DF2, with spin, 2 runs (54 to 58 atoms): 1,149 to 2,315 s each on 32 vCPUs (AMD EPYC)."]}